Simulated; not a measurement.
{"material": "Pbcm CaNb₂O₄(010) on Pnnm FeAs₂(010)", "family": "junctions of semiconductors and insulators", "design": {"substrate": "FeAs2", "film": "CaNb2O4", "fit": 1}, "method": "One abrupt interface between two stoichiometric slabs in vacuum, at 0 K, with the film strained to the substrate. Indices are on the axes of each space group's standard setting. Each crystal was relaxed beforehand in r²SCAN+rVV10 in VASP. The learned potential PET-MAD ranked its faces and endings, and with D3 chose the arrangement, and but for magnetic metals and some other magnets set the film's thinning and inner displacements and each slab's far face, which DFT holds as they are. r²SCAN+rVV10 in our DFT code (PAW, 480 eV, dipole correction) relaxed up to 6 Å on each side of the interface, and the same atoms of each slab alone, for up to three pairs of endings. The values are those of the pair with the highest work of separation less the cost of its two cuts, which is the potential's less what the bare slabs gain in DFT. Band edges are those of the unstrained bulk crystals in HSE06, plus any spin–orbit shift from r²SCAN in VASP, lined up by the atoms' potentials in each slab's middle, and followed to the interface along any field there.", "check_against_measurements": {"summary": "The valence offsets were compared with published measurements on 103 pairs, whatever face was measured, and the conduction offsets on 40, many of them derived from measured gaps. They were 0.91 and 0.93 eV off (root mean square). Half of the valence offsets were within 0.38 eV, but 19 missed by over 1 eV, and the worst by 3.9 eV. Sorted afterwards, those with a face that is said to be made neutral by a partly filled plane, or with a warning of a field, did no better than predicting no change, and those with a gap of over 6 eV were about 1.2 eV off. The work and the dipole are unchecked. About a fifth of the library was added after this comparison: most of its magnets, ordered alloys and semimetals, every crystal of over 24 atoms, and those with Pr, Nd or a noble gas.", "properties": {"valence offset": {"bar": "missed, with a mean error in a change of 0.92 eV, against a bar of 0.35 and 1.76 for predicting no change", "least_change_taken_as_resolved": "0.95 eV"}, "conduction offset": {"bar": "missed, with a mean error in a change of 0.70 eV, against a bar of 0.35 and 1.42 for predicting no change", "least_change_taken_as_resolved": "0.95 eV"}}}, "warnings": ["FeAs₂ is taken to have no magnetic order, and so has no spin here, whether or not r²SCAN would give it a moment.", "Only those faces of CaNb₂O₄ that have small cells were tried, so it may have one of lower energy.", "Nothing tests how far the two crystals would react in time, or whether this interface could be grown. Other faces, endings or oxygen contents can give very different values."], "caution": "Some of these results are doubtful; see the notes after them.", "substrate": {"formula": "FeAs2", "space_group": "Pnnm", "lattice_lengths_A": [5.241, 5.952, 2.864], "face": "(010)", "cells_in_the_ending": 1, "outer_planes_before_relaxing": "As, Fe at 0.8 Å, As at 1.6 Å, As at 3.0 Å", "on_the_relaxed_bare_face": "each element's outermost atom lies at a depth of 0.0 Å for As and 1.0 Å for Fe", "hse06_gap_eV": 1.32, "r2scan_rvv10_gap_without_spin_orbit_coupling_eV": 0.52, "spin_orbit_coupling_included": true, "bare_ionisation_energy_eV": 5.92, "bare_electron_affinity_eV": 4.6}, "film": {"formula": "CaNb2O4", "space_group": "Pbcm", "lattice_lengths_A": [5.048, 11.88, 5.831], "face": "(010)", "cells_in_the_ending": 1, "outer_planes_before_relaxing": "Ca, O₄ at 1.6 Å, Nb₄ at 2.9 Å (the cut goes through a plane of Ca₂, and leaves it partly filled, with Ca)", "on_the_relaxed_bare_face": "each element's outermost atom lies at a depth of 0.0 Å for Ca, 1.4 Å for O and 2.7 Å for Nb", "note": "The lattice lengths are the unstrained crystal's, and the bare levels the strained film's.", "hse06_gap_eV": 2.09, "r2scan_rvv10_gap_without_spin_orbit_coupling_eV": 1.5, "spin_orbit_coupling_included": true, "bare_ionisation_energy_eV": 2.48, "bare_electron_affinity_eV": 0.39}, "fit": "1 cell of CaNb₂O₄(010) on 2 of FeAs₂(010), with [100] along [100], in 30.0 Å² and 104 atoms; the film is strained by +3.8% and −1.8% in the plane and −0.4% along its normal", "values": {"valence_offset_eV": 0.79, "conduction_offset_eV": 1.56, "work_of_separation_J_per_m2": 1.17, "shortest_distance_across_A": 3.08, "interface_dipole_eV": -2.65, "alignment": "staggered (type II), with the lower conduction edge in FeAs₂ and the higher valence edge in CaNb₂O₄"}, "standard_errors": {"valence_offset_eV": 0.2, "conduction_offset_eV": 0.2, "interface_dipole_eV": 0.2}, "definitions": {"valence_offset_eV": "The film's valence edge less the substrate's.", "conduction_offset_eV": "The film's conduction edge less the substrate's.", "work_of_separation_J_per_m2": "The energy to part the interface into two relaxed slabs, with the film still strained.", "shortest_distance_across_A": "The shortest distance between an atom of the substrate and one of the film.", "interface_dipole_eV": "How far joining raises the film's levels against the substrate's, from where a common vacuum level puts them.", "standard_errors": "Rough allowances for tied endings, a field in a slab, charge in r²SCAN's bands or a semimetal's gap on the k-mesh. They aren't statistical, and leave out the method's own error."}, "search": ["the learned potential PET-MAD, with D3's dispersion, relaxed 32 placings of 2 pairs of endings, and has a work of separation of 1.58 J/m² for this one", "FeAs₂ ends, before relaxing and in one cell of its face, in As, Fe at 0.8 Å, As at 1.6 Å, As at 3.0 Å", "CaNb₂O₄ ends, before relaxing and in one cell of its face, in Ca, O₄ at 1.6 Å, Nb₄ at 2.9 Å (the cut goes through a plane of Ca₂, and leaves it partly filled, with Ca)"], "other_endings": ["in the same DFT with CaNb₂O₄ ending in Ca, O₄ at 1.7 Å, Nb₄ at 3.0 Å (the cut goes through a plane of Ca₂, and leaves it partly filled, with Ca), which ranks 0.11 J/m² behind: valence offset +0.81 eV, conduction offset +1.57 eV, dipole −2.55 eV and work of separation 1.22 J/m², with a bare ionisation energy of 2.56 eV for CaNb₂O₄ and Ca–Fe nearest across (its joined cell's furthest atom, of Ca, moved 0.27 Å; less sure, for charge in r²SCAN's own bands and states deep in a bare slab's gap)"], "bonding": "shortest distance across 3.08 Å (Ca–Fe, the film's atom first); contacts within 1.17 times their covalent radii and 0.7 Å of both atoms' shortest: Ca–Fe 3.3 per nm² at 3.08 Å, Ca–As 6.7 per nm² at 3.08–3.10 Å", "structure": {"cell_A": [[0.0, 5.241, 0.0], [-5.727, 0.0, 0.0], [0.0, 0.0, 60.48]], "symbols": "As Fe As As Fe As As Fe As As Fe As As Fe As As Fe As As Fe As As Fe As As Fe As As Fe As As Fe As As Fe As As Fe As As Fe As As Fe As As Fe As Ca O O O O Nb Nb Nb Nb O O O O Ca Ca O O O O Nb Nb Nb Nb O O O O Ca Ca O O O O Nb Nb Nb Nb O O O O Ca Ca O O O O Nb Nb Nb Nb O O O O Ca", "substrate_atoms": 48, "positions_from_the_learned_potential_A": [[-2.86, 4.29, 6.58], [-1.43, 2.69, 7.54], [-2.86, 0.96, 8.22], [-1.43, 3.56, 9.61], [-2.86, 0.0, 10.4], [-1.43, 1.67, 11.22], [-2.86, 4.31, 12.54], [-1.43, 2.62, 13.36], [-2.86, 0.94, 14.17], [-1.43, 3.56, 15.51], [-2.86, 0.0, 16.33], [-1.43, 1.69, 17.15], [-2.86, 4.31, 18.49], [-1.43, 2.62, 19.31], [-2.86, 0.94, 20.13], [-1.43, 3.56, 21.47], [-2.86, 0.0, 22.28], [-1.43, 1.69, 23.1], [-2.87, 4.29, 24.42], [-1.44, 2.62, 25.25], [-2.86, 0.93, 26.03], [-1.43, 3.57, 27.43], [-2.86, 0.07, 28.11], [-1.44, 1.61, 29.11], [-5.72, 4.29, 6.58], [-4.3, 2.69, 7.54], [-5.72, 0.96, 8.22], [-4.29, 3.56, 9.61], [-5.72, 0.0, 10.4], [-4.29, 1.67, 11.22], [0.0, 4.31, 12.54], [-4.3, 2.62, 13.36], [0.0, 0.94, 14.17], [-4.3, 3.56, 15.51], [0.0, 0.0, 16.33], [-4.3, 1.69, 17.15], [0.0, 4.31, 18.49], [-4.3, 2.62, 19.31], [0.0, 0.94, 20.13], [-4.3, 3.56, 21.47], [0.0, 0.0, 22.28], [-4.3, 1.69, 23.1], [-0.0, 4.28, 24.41], [-4.3, 2.62, 25.25], [-5.73, 0.93, 26.0], [-4.29, 3.57, 27.43], [-5.72, 0.06, 28.08], [-4.29, 1.6, 29.11], [-2.83, 0.53, 53.9], [-4.28, 4.87, 52.55], [-1.38, 4.87, 52.56], [-2.83, 2.25, 52.57], [-5.7, 2.22, 52.48], [-2.83, 3.97, 51.29], [-1.39, 1.37, 51.24], [-4.27, 1.37, 51.24], [-5.7, 3.95, 51.27], [-2.83, 2.26, 49.98], [-5.69, 2.26, 49.95], [-4.25, 4.83, 49.94], [-1.41, 4.83, 49.94], [-5.7, 0.6, 48.36], [-2.84, 3.78, 48.26], [-4.3, 4.77, 46.68], [-1.38, 4.77, 46.68], [-2.84, 2.15, 46.66], [-5.71, 2.11, 46.61], [-2.84, 0.41, 45.4], [-1.41, 3.01, 45.35], [-4.27, 3.01, 45.35], [-5.71, 0.41, 45.3], [-2.85, 2.11, 44.09], [-5.7, 2.15, 44.05], [-4.24, 4.77, 44.03], [-1.43, 4.77, 44.02], [-5.7, 3.77, 42.44], [-2.83, 0.6, 42.34], [-4.28, 4.84, 40.76], [-1.37, 4.85, 40.76], [-2.83, 2.23, 40.74], [-5.68, 2.26, 40.69], [-2.82, 3.96, 39.48], [-1.4, 1.37, 39.44], [-4.26, 1.36, 39.43], [-5.69, 3.96, 39.39], [-2.82, 2.26, 38.17], [-5.7, 2.23, 38.13], [-4.23, 4.85, 38.1], [-1.42, 4.84, 38.11], [-5.7, 0.6, 36.52], [-2.84, 3.78, 36.43], [-4.28, 4.78, 34.86], [-1.39, 4.78, 34.86], [-2.84, 2.12, 34.85], [-5.7, 2.12, 34.82], [-2.84, 0.41, 33.51], [-1.41, 3.0, 33.56], [-4.26, 3.0, 33.56], [-5.7, 0.41, 33.49], [-2.84, 2.13, 32.34], [-5.7, 2.16, 32.29], [-4.28, 4.72, 32.27], [-1.4, 4.72, 32.27], [-5.71, 3.82, 30.65]], "relaxed_positions_A": [[-2.86, 4.29, 6.58], [-1.43, 2.69, 7.54], [-2.86, 0.96, 8.22], [-1.43, 3.56, 9.61], [-2.86, 0.0, 10.4], [-1.43, 1.67, 11.22], [-2.86, 4.31, 12.54], [-1.43, 2.62, 13.36], [-2.86, 0.94, 14.17], [-1.43, 3.56, 15.51], [-2.86, 0.0, 16.33], [-1.43, 1.69, 17.15], [-2.86, 4.31, 18.49], [-1.43, 2.62, 19.31], [-2.86, 0.94, 20.13], [-1.43, 3.56, 21.47], [-2.86, 0.0, 22.28], [-1.43, 1.69, 23.1], [-2.86, 4.3, 24.44], [-1.43, 2.62, 25.26], [-2.86, 0.95, 26.06], [-1.43, 3.56, 27.45], [-2.86, 0.06, 28.13], [-1.42, 1.59, 29.17], [-5.72, 4.29, 6.58], [-4.3, 2.69, 7.54], [-5.72, 0.96, 8.22], [-4.29, 3.56, 9.61], [-5.72, 0.0, 10.4], [-4.29, 1.67, 11.22], [0.0, 4.31, 12.54], [-4.3, 2.62, 13.36], [0.0, 0.94, 14.17], [-4.3, 3.56, 15.51], [0.0, 0.0, 16.33], [-4.3, 1.69, 17.15], [0.0, 4.31, 18.49], [-4.3, 2.62, 19.31], [0.0, 0.94, 20.13], [-4.3, 3.56, 21.47], [0.0, 0.0, 22.28], [-4.3, 1.69, 23.1], [0.0, 4.29, 24.42], [-4.29, 2.62, 25.26], [-5.73, 0.93, 26.03], [-4.29, 3.56, 27.45], [-5.72, 0.05, 28.09], [-4.3, 1.59, 29.17], [-2.83, 0.53, 53.97], [-4.28, 4.87, 52.63], [-1.39, 4.87, 52.63], [-2.84, 2.25, 52.64], [-5.7, 2.22, 52.56], [-2.84, 3.97, 51.36], [-1.4, 1.37, 51.31], [-4.28, 1.37, 51.31], [-5.7, 3.95, 51.34], [-2.84, 2.26, 50.05], [-5.7, 2.26, 50.02], [-4.26, 4.83, 50.01], [-1.42, 4.83, 50.01], [-5.7, 0.6, 48.43], [-2.84, 3.78, 48.34], [-4.3, 4.77, 46.75], [-1.39, 4.77, 46.75], [-2.84, 2.15, 46.73], [-5.72, 2.11, 46.69], [-2.85, 0.41, 45.47], [-1.41, 3.01, 45.42], [-4.28, 3.01, 45.43], [-5.71, 0.41, 45.38], [-2.85, 2.11, 44.17], [-5.7, 2.15, 44.12], [-4.25, 4.77, 44.1], [-1.44, 4.77, 44.1], [-5.7, 3.77, 42.51], [-2.84, 0.6, 42.42], [-4.29, 4.84, 40.83], [-1.37, 4.85, 40.84], [-2.84, 2.23, 40.81], [-5.69, 2.26, 40.77], [-2.83, 3.96, 39.55], [-1.4, 1.37, 39.51], [-4.26, 1.36, 39.5], [-5.69, 3.96, 39.46], [-2.82, 2.26, 38.25], [-5.7, 2.23, 38.2], [-4.24, 4.85, 38.18], [-1.43, 4.84, 38.18], [-5.7, 0.6, 36.6], [-2.84, 3.78, 36.5], [-4.29, 4.77, 34.92], [-1.39, 4.77, 34.92], [-2.84, 2.12, 34.91], [-5.71, 2.09, 34.87], [-2.84, 0.4, 33.59], [-1.42, 2.99, 33.63], [-4.27, 2.99, 33.63], [-5.71, 0.39, 33.57], [-2.84, 2.13, 32.42], [-5.71, 2.16, 32.36], [-4.29, 4.71, 32.35], [-1.4, 4.71, 32.35], [-5.71, 3.81, 30.79]], "largest_force_eV_per_A": 0.016}, "notes_on_the_results": {"warnings": ["Alone, the slab of CaNb₂O₄ has states deep in its gap, as a face that isn't fully reconstructed does. Its bare levels, the dipole and the work may therefore be far from a real surface's, and so may the line-up where the crystals hardly bond.", "In r²SCAN's narrower gaps the two crystals' bands overlap, so charge that passes between them may make the offsets too small."]}, "run_times": ["structure search with the learned potential PET-MAD and D3 (104 atoms): 169 s on 16 vCPUs (AMD EPYC).", "r²SCAN+rVV10 potentials and edges of a bulk crystal in our DFT code, 2 runs (6 to 28 atoms): 11 to 12 s each on 16 vCPUs (AMD EPYC, Intel Xeon).", "HSE06 band edges of a bulk crystal in our DFT code (6 atoms): 8 s on 16 vCPUs (AMD EPYC).", "HSE06 band edges of a bulk crystal in our DFT code (28 atoms): 9 s on 60 vCPUs (AMD EPYC).", "r²SCAN+rVV10 relaxation of a slab in our DFT code, 4 runs (56 to 104 atoms): 206 to 6,725 s each on 16 vCPUs (Intel Xeon).", "r²SCAN+rVV10 single point of a slab in our DFT code, 4 runs (56 to 104 atoms): 121 to 2,097 s each on 16 vCPUs (Intel Xeon).", "r²SCAN+rVV10 relaxation of a slab in our DFT code (48 atoms): 144 s on 16 vCPUs (AMD EPYC).", "r²SCAN+rVV10 single point of a slab in our DFT code (48 atoms): 60 s on 16 vCPUs (Intel Xeon)."]}